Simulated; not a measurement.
{"formula": "Ce2PoO6", "space_group": "P-3m1", "property": "effective masses", "method": {"name": "r²SCAN without spin–orbit coupling or phonons, as the bare bands' conductivity masses, averaged over each edge's carriers at 300 K", "program": "The DFT code and BoltzTraP2 26.3.1"}, "notes": ["A carrier's mass is the harmonic mean over directions.", "The distance to the next band is the least at one k-point, among the states within 0.1 eV of the edge.", "Spin–orbit coupling on its heavy atoms can change the masses markedly.", "Values are capped at 50 mₑ. A heavier mass is only rough, and the interpolation's noise can make it far too light.", "The remaining notes are on the crystal's structure and ground state.", "Nearly all the compounds of Po from which the hull is built are copies of like elements' compounds, so a missing competing phase is likelier than usual.", "With spin–orbit coupling a gap in r²SCAN is usually too narrow, so it needn't be nearer the real one than the gap without."], "caution": "Some of these results are doubtful; see the notes after them.", "structure": {"cell": {"a": 3.85, "c": 9.405}, "sites": [["Ce", "2d", "1/3", "2/3", 0.3333], ["Po", "1a", 0, 0, 0], ["O", "2c", 0, 0, 0.2486], ["O", "2d", "1/3", "2/3", 0.0814], ["O", "2d", "1/3", "2/3", 0.5835]], "relaxed_in": "r²SCAN", "starting_structure": "a guess, made by putting other elements into another crystal's structure, with its cell estimated from like compounds, by learned potentials and a fit to DFT's volumes"}, "values": {"electron_mass_mₑ": 15, "electron_masses_by_direction_mₑ": {"in the ab plane": 9.9, "along c": "over 50"}, "electron_density_of_states_mass_mₑ": 31, "effective_density_of_conduction_states_at_300_K_per_cm3": 4.3e+21, "conduction_bottom_at": "L", "distance_to_the_next_conduction_band_eV": 0.04, "hole_mass_mₑ": 3.7, "hole_masses_by_direction_mₑ": {"in the ab plane": 2.8, "along c": 10}, "hole_density_of_states_mass_mₑ": 8.0, "effective_density_of_valence_states_at_300_K_per_cm3": 5.7e+20, "valence_top_at": "M", "distance_to_the_next_valence_band_eV": 0.54}, "ground_state": {"method": "r²SCAN", "program": "dft", "energy_above_hull_meV_per_atom": 23, "magnetic_order": "none"}, "notes_on_the_results": {"notes": ["The conduction band comes within 0.02 eV of its bottom at M too.", "Electrons, whose edge lies at L: 9.90 mₑ in the ab plane and 920 along c, with a harmonic mean of 14.8. Their band comes within 0.02 eV of that edge at M, where the gap counts as direct. Their density-of-states mass, with all bands and valleys, is 30.8 mₑ. At the edge's own wavevector, the next band lies 0.08 eV higher. Among the states within 0.1 eV of the edge, that vertical distance falls to about 0.04 eV.", "The conduction band may be cerium's 4f, which r²SCAN misplaces.", "The remaining notes are on the crystal's structure and ground state.", "Spin–orbit coupling narrows the gap in r²SCAN little, if at all. In our tests on such compounds of Pb, Bi or Po, that gap was typically 20 to 30% narrower than HSE06's, which may itself be too wide."], "on_the_method": {"known_error": "We have no test on bands as narrow as its electrons' and holes', whose masses depend strongly on the functional, and whose real carriers often hop as small polarons."}}, "run_times": {"this_property": ["r²SCAN single point with band energies, 2 runs (9 atoms, 72 k-points): 14 s (bands at 60 k-points) and 25 s (bands at 183 k-points) on 4 vCPUs (Intel Xeon).", "r²SCAN single point with band energies, 2 runs (9 atoms, 72 k-points, bands at 320 k-points): 13 to 14 s each on 16 vCPUs (Intel Xeon).", "BoltzTraP2, band interpolation and Boltzmann transport (9 atoms, 13 bands, 211 irreducible k-points): 12 s on 4 vCPUs (AMD EPYC).", "Together these used 11 vCPU-minutes."]}}